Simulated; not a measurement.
{"material": "P4/nmm ZrS(001) on C2/c SrGa₄O₇(110)", "family": "metals on semiconductors and insulators", "design": {"substrate": "SrGa4O7", "film": "ZrS", "fit": 1}, "method": "One abrupt interface between two stoichiometric slabs in vacuum, at 0 K, with the film strained to the substrate. Indices are on the axes of each space group's standard setting. Each crystal was relaxed beforehand in r²SCAN+rVV10 in VASP. The learned potential PET-MAD ranked its faces and endings, and with D3 chose the arrangement, and but for magnetic metals and some other magnets set the film's thinning and inner displacements and each slab's far face, which DFT holds as they are. r²SCAN+rVV10 in our DFT code (PAW, 480 eV, dipole correction) relaxed up to 6 Å on each side of the interface, and the same atoms of each slab alone, for up to three pairs of endings. The values are those of the pair with the highest work of separation less the cost of its two cuts, which is the potential's less what the bare slabs gain in DFT. Band edges are those of the unstrained bulk crystals in HSE06, plus any spin–orbit shift from r²SCAN in VASP, lined up by the atoms' potentials in each slab's middle, and followed to the interface along any field there.", "check_against_measurements": {"summary": "The barriers were compared with published measurements on 249 pairs, whatever face was measured and with a pair's two barriers related by its measured gap, and were 0.45 eV off for electrons and 0.53 for holes (root mean square), with the largest misses on wide gaps. Their differences between two substrates under one metal beat predicting none, though for electrons only narrowly without the gaps of over 5 eV, but those between two metals on one substrate didn't: they were 0.44 eV off against 0.38, though 70% of those measured at 0.2 eV or more had the right sign. The works were compared with those of 62 pairs, mostly from liquid drops on ceramics or glass and then raised by 28% (the median by which the solid metals' calculated surface energies exceed their liquids' measured surface tensions), and were 0.76 J/m² too high on average, most of all on nitrides, SiC and diamond, and their differences were worse than predicting none (1.04 against 0.54 J/m²). The dipole is unchecked. Where two metals' barriers were calculated to differ by 0.65 eV or more, the measured difference was typically a third of that, so a ranking of metals is the calculation's, and may not hold in real contacts. The 25 electron barriers that were calculated at 0.6 eV or less, with 1.5 eV or more for holes, were 0.5 eV too low on average. About a fifth of the library was added after this comparison: most of its magnets, ordered alloys and semimetals, every crystal of over 24 atoms, and those with Pr, Nd or a noble gas. Eleven electron barriers with those metals, seven of them Cr's, were then 0.77 eV off, or 0.43 without Cr on BN, which was 2.2 eV too low. Three more were stopped unfinished.", "properties": {"electron barrier": {"bar": "missed, with an error in a change of substrate of 0.63 eV, against a bar of 0.40 and 1.31 for predicting no change", "least_change_taken_as_resolved": "0.65 eV"}, "hole barrier": {"bar": "missed, with an error in a change of substrate of 0.80 eV, against a bar of 0.40 and 1.71 for predicting no change", "least_change_taken_as_resolved": "0.8 eV"}}, "failed": {"a barrier's change between two metals on one substrate": "an error of 0.44 eV, against a bar of 0.40 and 0.38 for predicting no change", "work of separation": "an error in a change of 1.04 J/m², against a bar of 0.45 and 0.54 for predicting no change"}}, "known_limit": "Against measurements of liquid metals on crystals with a gap, this method's works of separation did worse than predicting no change. They are those of ideal, clean faces, and can be many times the measured ones, above all on diamond, SiC and nitrides.", "warnings": ["Nothing tests how far the two crystals would react in time, or whether this interface could be grown. Other faces, endings or oxygen contents can give very different values."], "caution": "Some of these results are doubtful; see the notes after them.", "substrate": {"formula": "SrGa4O7", "space_group": "C2/c", "lattice_lengths_A": [13.459, 9.214, 5.705], "face": "(110)", "cells_in_the_ending": 1, "outer_planes_before_relaxing": "GaO, O₂ at 0.6 Å, Sr at 0.9 Å, GaO at 1.4 Å", "on_the_relaxed_bare_face": "each element's outermost atom lies at a depth of 0.0 Å for O, 0.6 Å for Ga and 0.8 Å for Sr", "hse06_gap_eV": 4.37, "r2scan_rvv10_gap_without_spin_orbit_coupling_eV": 3.16, "spin_orbit_coupling_included": true, "bare_ionisation_energy_eV": 7.29, "bare_electron_affinity_eV": 2.91}, "film": {"formula": "ZrS", "space_group": "P4/nmm", "lattice_lengths_A": [3.592, 3.592, 5.526], "face": "(001)", "cells_in_the_ending": 1, "outer_planes_before_relaxing": "S, Zr at 0.6 Å, Zr at 2.7 Å", "on_the_relaxed_bare_face": "each element's outermost atom lies at a depth of 0.0 Å for S and 0.7 Å for Zr", "note": "The lattice lengths are the unstrained crystal's, and the bare levels the strained film's.", "bare_work_function_eV": 3.43}, "fit": "7 cells of ZrS(001) on 2 of SrGa₄O₇(110), with [120] along [1-10], in 90.7 Å² and 228 atoms; the film is strained by +4.6% and −4.0% in the plane and +0.0% along its normal", "values": {"electron_barrier_eV": 0.38, "hole_barrier_eV": 3.99, "work_of_separation_J_per_m2": 1.33, "shortest_distance_across_A": 1.99, "interface_dipole_eV": 0.13}, "standard_errors": {"electron_barrier_eV": 0.2, "hole_barrier_eV": 0.2, "interface_dipole_eV": 0.2}, "definitions": {"electron_barrier_eV": "The substrate's conduction edge less the Fermi level.", "hole_barrier_eV": "The Fermi level less the substrate's valence edge.", "work_of_separation_J_per_m2": "The energy to part the interface into two relaxed slabs, with the film still strained.", "shortest_distance_across_A": "The shortest distance between an atom of the substrate and one of the film.", "interface_dipole_eV": "How far joining raises the film's levels against the substrate's, from where a common vacuum level puts them.", "standard_errors": "Rough allowances for tied endings, a field in a slab, charge in r²SCAN's bands or a semimetal's gap on the k-mesh. They aren't statistical, and leave out the method's own error."}, "search": ["the learned potential PET-MAD, with D3's dispersion, relaxed 32 placings, and has a work of separation of 0.91 J/m² for this one", "SrGa₄O₇ ends, before relaxing and in one cell of its face, in GaO, O₂ at 0.6 Å, Sr at 0.9 Å, GaO at 1.4 Å", "ZrS ends, before relaxing and in one cell of its face, in S, Zr at 0.6 Å, Zr at 2.7 Å"], "other_endings": [], "bonding": "shortest distance across 1.99 Å (Zr–O, the film's atom first); contacts within 1.17 times their covalent radii and 0.7 Å of both atoms' shortest: Zr–O 5.5 per nm² at 1.99–2.55 Å, Zr–Ga 1.1 per nm² at 2.82 Å, S–Sr 1.1 per nm² at 3.15 Å, Zr–Sr 1.1 per nm² at 3.82 Å", "structure": {"cell_A": [[-1.822, 7.949, 0.0], [-11.411, 0.0, 0.0], [0.0, 0.0, 51.2]], "symbols": "O Ga O O Sr O Ga Ga O O Ga O O Ga O O Ga Ga O Sr O O Ga O O Ga O O Sr O Ga Ga O O Ga O O Ga O O Ga Ga O Sr O O Ga O O Ga O O Sr O Ga Ga O O Ga O O Ga O O Ga Ga O Sr O O Ga O O Ga O O Sr O Ga Ga O O Ga O O Ga O O Ga Ga O Sr O O Ga O O Ga O O Sr O Ga Ga O O Ga O O Ga O O Ga Ga O Sr O O Ga O O Ga O O Sr O Ga Ga O O Ga O O Ga O O Ga Ga O Sr O O Ga O S Zr Zr S S Zr Zr S S Zr Zr S S Zr Zr S S Zr Zr S S Zr Zr S S Zr Zr S S Zr Zr S S Zr Zr S S Zr Zr S S Zr Zr S S Zr Zr S S Zr Zr S S Zr Zr S S Zr Zr S S Zr Zr S S Zr Zr S S Zr Zr S S Zr Zr S S Zr Zr S S Zr Zr S", "substrate_atoms": 144, "positions_from_the_learned_potential_A": [[-2.51, 6.52, 6.61], [-6.74, 5.74, 7.17], [-3.18, 2.22, 7.17], [-5.45, 6.93, 7.4], [-5.14, 1.06, 7.46], [-6.65, 4.14, 7.97], [-3.76, 6.58, 7.98], [-2.69, 3.32, 8.43], [-3.82, 4.86, 8.77], [-2.97, 7.88, 8.97], [-5.43, 4.12, 9.43], [-5.11, 2.35, 9.61], [-2.23, 2.75, 10.12], [-1.82, 0.98, 10.27], [-6.11, 5.15, 10.73], [-3.48, 0.22, 10.8], [-4.67, 1.59, 11.21], [-5.4, 6.52, 11.67], [-0.63, 0.9, 11.74], [-2.22, 4.22, 12.19], [-3.74, 6.19, 12.37], [-4.03, 2.57, 12.57], [-2.55, 7.47, 12.99], [-6.6, 6.7, 13.08], [-6.4, 3.74, 14.11], [-4.74, 2.97, 14.19], [-3.26, 7.87, 14.62], [-3.55, 4.24, 14.82], [-5.07, 6.22, 15.0], [-4.83, 1.59, 15.45], [-1.89, 3.91, 15.52], [-0.79, 0.88, 16.0], [-1.98, 2.27, 16.41], [-6.88, 5.32, 16.43], [-3.65, 1.52, 16.91], [-5.07, 7.7, 17.08], [-0.4, 0.13, 17.62], [-1.82, 6.31, 17.79], [-4.29, 2.51, 18.27], [-3.49, 5.56, 18.28], [-4.67, 6.95, 18.7], [-3.58, 3.91, 19.18], [-6.34, 6.24, 19.24], [-0.4, 1.61, 19.69], [-1.92, 3.58, 19.87], [-4.03, 7.91, 20.08], [-6.43, 4.86, 20.5], [-4.77, 4.09, 20.59], [-4.58, 1.13, 21.62], [-2.92, 0.36, 21.7], [-1.44, 5.26, 22.13], [-1.72, 1.63, 22.33], [-3.25, 3.61, 22.51], [-4.85, 6.88, 22.91], [-5.77, 1.31, 23.02], [-6.52, 6.21, 23.5], [-2.0, 7.6, 23.89], [-5.1, 2.68, 24.01], [-3.65, 6.81, 24.33], [-3.27, 5.05, 24.59], [-6.12, 5.42, 25.11], [-5.76, 3.66, 25.35], [-4.39, 7.75, 25.66], [-1.69, 2.8, 25.6], [-2.79, 4.22, 26.11], [-1.72, 1.14, 26.53], [-4.46, 3.58, 26.76], [-6.43, 7.12, 26.84], [-5.91, 1.11, 27.86], [-1.89, 4.85, 27.57], [-4.43, 2.22, 28.0], [-2.93, 1.14, 27.94], [-8.22, 6.52, 6.61], [-12.45, 5.74, 7.17], [-8.88, 2.22, 7.17], [-11.16, 6.93, 7.4], [-10.85, 1.06, 7.46], [-12.36, 4.14, 7.97], [-9.46, 6.58, 7.98], [-8.4, 3.32, 8.43], [-9.53, 4.86, 8.77], [-8.67, 7.88, 8.97], [-11.13, 4.12, 9.43], [-10.81, 2.35, 9.61], [-7.94, 2.75, 10.12], [-7.53, 0.98, 10.27], [-11.82, 5.15, 10.73], [-9.18, 0.22, 10.8], [-10.38, 1.59, 11.21], [-11.11, 6.52, 11.67], [-6.34, 0.9, 11.74], [-7.92, 4.22, 12.19], [-9.45, 6.19, 12.37], [-9.73, 2.57, 12.57], [-8.26, 7.47, 12.99], [-12.3, 6.7, 13.08], [-12.11, 3.74, 14.11], [-10.44, 2.97, 14.19], [-8.97, 7.87, 14.62], [-9.25, 4.24, 14.82], [-10.78, 6.22, 15.0], [-10.54, 1.59, 15.45], [-7.59, 3.91, 15.52], [-6.5, 0.88, 16.0], [-7.69, 2.27, 16.41], [-12.59, 5.32, 16.43], [-9.35, 1.52, 16.91], [-10.78, 7.7, 17.08], [-6.1, 0.13, 17.62], [-7.53, 6.31, 17.79], [-10.0, 2.51, 18.27], [-9.19, 5.56, 18.28], [-10.38, 6.95, 18.7], [-9.29, 3.91, 19.18], [-12.04, 6.24, 19.24], [-6.1, 1.61, 19.69], [-7.63, 3.58, 19.87], [-9.73, 7.91, 20.08], [-12.14, 4.86, 20.5], [-10.48, 4.09, 20.59], [-10.28, 1.13, 21.62], [-8.62, 0.36, 21.7], [-7.15, 5.26, 22.13], [-7.43, 1.63, 22.33], [-8.95, 3.61, 22.51], [-10.52, 7.06, 23.12], [-11.48, 1.3, 23.0], [-12.19, 6.25, 23.46], [-7.63, 7.65, 24.03], [-10.73, 2.7, 23.88], [-9.33, 6.99, 24.57], [-8.93, 5.22, 24.74], [-11.89, 5.45, 25.07], [-11.45, 3.67, 25.2], [-9.83, 7.92, 26.09], [-7.36, 3.05, 26.13], [-8.64, 4.42, 26.36], [-7.61, 1.47, 27.12], [-10.32, 3.71, 26.65], [-11.85, 6.87, 27.06], [-11.4, 0.84, 26.96], [-8.16, 5.51, 27.78], [-10.88, 2.39, 27.94], [-9.02, 1.9, 28.26], [-1.24, 3.5, 44.59], [-10.46, 4.64, 43.85], [-1.23, 3.5, 41.92], [-10.46, 4.63, 41.2], [-1.23, 3.5, 38.89], [-10.46, 4.64, 38.27], [-1.23, 3.51, 36.2], [-10.46, 4.64, 35.58], [-1.19, 3.44, 33.39], [-10.44, 4.61, 32.68], [-1.47, 4.01, 29.31], [-10.52, 4.44, 30.13], [-4.76, 4.63, 44.59], [-2.57, 5.77, 43.85], [-4.75, 4.63, 41.92], [-2.57, 5.77, 41.2], [-4.75, 4.64, 38.89], [-2.57, 5.78, 38.27], [-4.75, 4.64, 36.2], [-2.57, 5.78, 35.58], [-4.81, 4.68, 33.27], [-2.51, 5.71, 32.72], [-4.87, 4.86, 30.69], [-2.76, 6.13, 30.16], [-2.08, 0.09, 44.59], [-11.31, 1.23, 43.85], [-2.08, 0.09, 41.92], [-11.31, 1.22, 41.2], [-2.08, 0.1, 38.89], [-11.31, 1.24, 38.27], [-2.08, 0.1, 36.2], [-11.31, 1.24, 35.58], [-2.14, 0.08, 33.09], [-11.23, 1.06, 32.81], [-2.3, 0.49, 30.42], [-11.23, 1.1, 30.32], [-8.28, 5.77, 44.59], [-6.09, 6.91, 43.85], [-8.27, 5.77, 41.92], [-6.09, 6.9, 41.2], [-8.27, 5.78, 38.89], [-6.09, 6.91, 38.27], [-8.27, 5.78, 36.2], [-6.09, 6.91, 35.58], [-8.27, 5.77, 33.37], [-6.17, 6.94, 32.51], [-8.23, 5.55, 29.8], [-6.12, 6.98, 29.87], [-5.6, 1.23, 44.59], [-3.42, 2.36, 43.85], [-5.6, 1.23, 41.92], [-3.42, 2.36, 41.2], [-5.6, 1.23, 38.89], [-3.42, 2.37, 38.27], [-5.6, 1.24, 36.2], [-3.42, 2.37, 35.58], [-5.63, 1.28, 33.2], [-3.45, 2.43, 32.7], [-5.69, 1.16, 30.49], [-3.49, 2.74, 30.18], [-11.8, 6.91, 44.59], [-7.79, 0.09, 43.85], [-11.79, 6.9, 41.92], [-7.78, 0.09, 41.2], [-11.79, 6.91, 38.89], [-7.79, 0.1, 38.27], [-11.79, 6.91, 36.2], [-7.79, 0.1, 35.58], [-11.72, 6.84, 33.37], [-7.76, 0.07, 32.61], [-11.77, 6.71, 30.8], [-9.63, 7.78, 29.97], [-9.13, 2.36, 44.59], [-6.94, 3.5, 43.85], [-9.12, 2.36, 41.92], [-6.94, 3.49, 41.2], [-9.12, 2.37, 38.89], [-6.94, 3.51, 38.27], [-9.12, 2.37, 36.2], [-6.94, 3.51, 35.58], [-9.08, 2.35, 33.22], [-6.96, 3.54, 32.48], [-8.96, 2.21, 30.45], [-6.78, 3.42, 29.82]], "relaxed_positions_A": [[-2.51, 6.52, 6.61], [-6.74, 5.74, 7.17], [-3.18, 2.22, 7.17], [-5.45, 6.93, 7.4], [-5.14, 1.06, 7.46], [-6.65, 4.14, 7.97], [-3.76, 6.58, 7.98], [-2.69, 3.32, 8.43], [-3.82, 4.86, 8.77], [-2.97, 7.88, 8.97], [-5.43, 4.12, 9.43], [-5.11, 2.35, 9.61], [-2.23, 2.75, 10.12], [-1.82, 0.98, 10.27], [-6.11, 5.15, 10.73], [-3.48, 0.22, 10.8], [-4.67, 1.59, 11.21], [-5.4, 6.52, 11.67], [-0.63, 0.9, 11.74], [-2.22, 4.22, 12.19], [-3.74, 6.19, 12.37], [-4.03, 2.57, 12.57], [-2.55, 7.47, 12.99], [-6.6, 6.7, 13.08], [-6.4, 3.74, 14.11], [-4.74, 2.97, 14.19], [-3.26, 7.87, 14.62], [-3.55, 4.24, 14.82], [-5.07, 6.22, 15.0], [-4.83, 1.59, 15.45], [-1.89, 3.91, 15.52], [-0.79, 0.88, 16.0], [-1.98, 2.27, 16.41], [-6.88, 5.32, 16.43], [-3.65, 1.52, 16.91], [-5.07, 7.7, 17.08], [-0.4, 0.13, 17.62], [-1.82, 6.31, 17.79], [-4.29, 2.51, 18.27], [-3.49, 5.56, 18.28], [-4.67, 6.95, 18.7], [-3.58, 3.91, 19.18], [-6.34, 6.24, 19.24], [-0.4, 1.61, 19.69], [-1.92, 3.58, 19.87], [-4.03, 7.91, 20.08], [-6.43, 4.86, 20.5], [-4.77, 4.09, 20.59], [-4.58, 1.13, 21.62], [-2.92, 0.36, 21.7], [-1.44, 5.26, 22.13], [-1.72, 1.63, 22.33], [-3.25, 3.61, 22.51], [-4.89, 6.94, 22.96], [-5.78, 1.31, 23.01], [-6.55, 6.22, 23.52], [-2.07, 7.63, 23.87], [-5.24, 2.84, 23.8], [-3.72, 6.88, 24.42], [-3.15, 5.16, 24.54], [-6.11, 5.49, 25.14], [-5.82, 3.7, 25.27], [-4.48, 7.83, 25.77], [-1.65, 2.85, 25.33], [-2.8, 4.17, 26.01], [-1.67, 1.27, 26.4], [-4.44, 3.44, 26.44], [-6.59, 7.19, 26.92], [-5.8, 1.25, 28.04], [-1.85, 4.72, 27.49], [-4.68, 2.89, 28.22], [-2.64, 1.96, 27.83], [-8.22, 6.52, 6.61], [-12.45, 5.74, 7.17], [-8.88, 2.22, 7.17], [-11.16, 6.93, 7.4], [-10.85, 1.06, 7.46], [-12.36, 4.14, 7.97], [-9.46, 6.58, 7.98], [-8.4, 3.32, 8.43], [-9.53, 4.86, 8.77], [-8.67, 7.88, 8.97], [-11.13, 4.12, 9.43], [-10.81, 2.35, 9.61], [-7.94, 2.75, 10.12], [-7.53, 0.98, 10.27], [-11.82, 5.15, 10.73], [-9.18, 0.22, 10.8], [-10.38, 1.59, 11.21], [-11.11, 6.52, 11.67], [-6.34, 0.9, 11.74], [-7.92, 4.22, 12.19], [-9.45, 6.19, 12.37], [-9.73, 2.57, 12.57], [-8.26, 7.47, 12.99], [-12.3, 6.7, 13.08], [-12.11, 3.74, 14.11], [-10.44, 2.97, 14.19], [-8.97, 7.87, 14.62], [-9.25, 4.24, 14.82], [-10.78, 6.22, 15.0], [-10.54, 1.59, 15.45], [-7.59, 3.91, 15.52], [-6.5, 0.88, 16.0], [-7.69, 2.27, 16.41], [-12.59, 5.32, 16.43], [-9.35, 1.52, 16.91], [-10.78, 7.7, 17.08], [-6.1, 0.13, 17.62], [-7.53, 6.31, 17.79], [-10.0, 2.51, 18.27], [-9.19, 5.56, 18.28], [-10.38, 6.95, 18.7], [-9.29, 3.91, 19.18], [-12.04, 6.24, 19.24], [-6.1, 1.61, 19.69], [-7.63, 3.58, 19.87], [-9.73, 7.91, 20.08], [-12.14, 4.86, 20.5], [-10.48, 4.09, 20.59], [-10.28, 1.13, 21.62], [-8.62, 0.36, 21.7], [-7.15, 5.26, 22.13], [-7.43, 1.63, 22.33], [-8.95, 3.61, 22.51], [-10.56, 7.08, 23.13], [-11.48, 1.33, 23.02], [-12.26, 6.28, 23.49], [-7.67, 7.67, 24.02], [-10.71, 2.76, 23.82], [-9.36, 6.97, 24.59], [-8.84, 5.21, 24.74], [-11.74, 5.54, 25.07], [-11.4, 3.73, 25.16], [-9.63, 7.83, 26.2], [-7.35, 3.0, 26.14], [-8.6, 4.39, 26.37], [-7.5, 1.43, 27.22], [-10.26, 3.64, 26.6], [-11.79, 6.85, 27.15], [-11.35, 0.78, 26.69], [-8.16, 5.35, 27.89], [-10.78, 2.23, 27.8], [-9.02, 1.66, 28.27], [-1.31, 3.06, 44.71], [-10.54, 4.2, 43.98], [-1.31, 3.06, 42.05], [-10.53, 4.2, 41.33], [-1.31, 3.07, 39.02], [-10.53, 4.21, 38.4], [-1.31, 3.07, 36.33], [-10.53, 4.21, 35.71], [-1.28, 3.05, 33.43], [-10.5, 4.2, 32.8], [-1.65, 3.34, 28.92], [-10.67, 4.09, 30.2], [-4.83, 4.2, 44.71], [-2.65, 5.34, 43.98], [-4.83, 4.2, 42.05], [-2.64, 5.33, 41.33], [-4.83, 4.21, 39.02], [-2.64, 5.34, 38.4], [-4.83, 4.21, 36.33], [-2.64, 5.34, 35.71], [-4.95, 4.36, 33.54], [-2.72, 5.45, 32.95], [-4.85, 4.15, 30.74], [-2.62, 5.32, 30.36], [-2.16, -0.34, 44.71], [-11.39, 0.79, 43.98], [-2.16, -0.34, 42.05], [-11.38, 0.79, 41.33], [-2.16, -0.34, 39.02], [-11.38, 0.8, 38.4], [-2.16, -0.33, 36.33], [-11.38, 0.8, 35.71], [-2.27, -0.24, 33.45], [-11.3, 0.66, 32.87], [-2.09, -0.4, 30.89], [-11.36, 0.67, 30.24], [-8.35, 5.34, 44.71], [-6.17, 6.47, 43.98], [-8.35, 5.33, 42.05], [-6.16, 6.47, 41.33], [-8.35, 5.34, 39.02], [-6.16, 6.48, 38.4], [-8.35, 5.34, 36.33], [-6.16, 6.48, 35.71], [-8.37, 5.36, 33.54], [-6.23, 6.49, 32.67], [-8.27, 5.3, 29.91], [-6.04, 6.55, 29.95], [-5.68, 0.79, 44.71], [-3.5, 1.93, 43.98], [-5.68, 0.79, 42.05], [-3.49, 1.92, 41.33], [-5.68, 0.8, 39.02], [-3.49, 1.94, 38.4], [-5.68, 0.8, 36.33], [-3.49, 1.94, 35.71], [-5.72, 0.8, 33.32], [-3.68, 2.2, 33.05], [-5.69, 0.79, 30.54], [-3.25, 1.97, 30.62], [-11.87, 6.47, 44.71], [-7.87, -0.34, 43.98], [-11.87, 6.47, 42.05], [-7.86, -0.35, 41.33], [-11.87, 6.48, 39.02], [-7.86, -0.33, 38.4], [-11.87, 6.48, 36.33], [-7.86, -0.34, 35.71], [-11.82, 6.42, 33.51], [-7.86, -0.33, 32.71], [-11.82, 6.36, 30.94], [-9.71, 7.49, 30.02], [-9.2, 1.93, 44.71], [-7.02, 3.06, 43.98], [-9.2, 1.93, 42.05], [-7.01, 3.06, 41.33], [-9.2, 1.93, 39.02], [-7.01, 3.07, 38.4], [-9.2, 1.94, 36.33], [-7.01, 3.07, 35.71], [-9.17, 1.94, 33.37], [-7.01, 3.11, 32.76], [-9.15, 1.86, 30.59], [-7.0, 3.03, 30.16]], "largest_force_eV_per_A": 0.076}, "notes_on_the_results": {"warnings": ["The Fermi level has reached r²SCAN's own conduction band, whose carriers hold it back, so the barriers are less sure. The edges are read just behind the relaxed atoms.", "The joined cell has rearranged, moving an atom of Zr in ZrS by 1.9 Å, and another search could end elsewhere."]}, "run_times": ["structure search with the learned potential PET-MAD and D3 (228 atoms): 709 s on 16 vCPUs (AMD EPYC).", "r²SCAN+rVV10 potentials and edges of a bulk crystal in our DFT code (24 atoms): 7 s on 16 vCPUs (AMD EPYC).", "HSE06 band edges of a bulk crystal in our DFT code (24 atoms): 18 s on 60 vCPUs (AMD EPYC).", "r²SCAN+rVV10 relaxation of a slab in our DFT code, 3 runs (84 to 228 atoms): 124 to 2,307 s each on 16 vCPUs (Intel Xeon).", "r²SCAN+rVV10 single point of a slab in our DFT code (228 atoms): 548 s on 60 vCPUs (Intel Xeon).", "r²SCAN+rVV10 single point of a slab in our DFT code, 2 runs (84 to 144 atoms): 128 to 240 s each on 16 vCPUs (Intel Xeon)."]}